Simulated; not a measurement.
{"subject": "Segregation of Ag to the Σ3 (111)[1-10] symmetric tilt boundary of Mo (bcc)", "series": ["Guests at the Σ3 (111)[1-10] symmetric tilt boundary of Mo (bcc), in which the guest changes", "Ag at the grain boundaries of Mo (bcc), in which the boundary changes", "Ag at the Σ3 (111)[1-10] symmetric tilt boundary of bcc metals, in which the host changes"], "method": "Plane-wave PAW r²SCAN, at a cutoff of 450 eV, with no spin–orbit coupling, zero-point energy or entropy. The periodic cell has 120 sites and one guest for every 0.69 nm² of the boundary, 8.9 Å from its images. Its size is fixed, and its second boundary, whose atoms are held, is 13.9 Å away. The learned potential PET-MAD proposed forms at the boundary from 24 starts. r²SCAN relaxed 6 of those forms, mostly the likeliest to be lowest. The perfect crystal, in a cell of 128 sites, was searched likewise. The starts had the guest both on sites and in holes, and an atom that it replaces goes to the perfect crystal. The boundary has more symmetry than the whole cell, so some of the forms that were relaxed may be near copies. Only the lowest of any that match is listed. A guest beside a vacancy wasn't tried, and a large one may lie lower there. Relaxations ran to 0.015 eV/Å, looser than the program's default, on 6 k-points with a Gaussian smearing of 0.25 eV. Each energy is a single point on 30 k-points, at a smearing of 0.15 eV, with a search for lower electronic states, extrapolated to no smearing. In those the program solves a few k-points and interpolates to the rest, which isn't its default, and the search's trials take a coarser mesh. The other cells' meshes are about as dense. The other methods are such single points on r²SCAN's lowest structures, scaled to their own volume of Mo: PBEsol (330 eV, lengths × 0.9932) and RPBE (330 eV, lengths × 1.008). Neighbours are an element's atoms up to 1.25 times as far as its nearest. A segregation energy is a form's energy less that of the guest's lowest form in the perfect crystal, so a negative one means that the boundary binds it. Whether the guest would dissolve or precipitate isn't tested.", "known_errors": "In our tests on 14 cases in metals, twice the area moved the lowest segregation energy by 0.04 eV on average (6% of the mean size, and at most 0.20 eV), and the change in the work of separation by 0.05 eV on average (5% of the mean size, and at most 0.39 eV). Harder searches on other potentials found a form over 0.05 eV lower, in the bulk or at the boundary, in none of 40 random cases, and on the faces in 1 of 40.", "lab_check": "This sort missed its lab check, of segregation energies in metals. Differences between guests' enthalpies in one metal were off by 0.43 eV, or 139% of their measured size. The median of three of our higher-energy boundaries stood for a polycrystal. Ours is the lowest site's energy at 0 K, while a measurement is made hot, and averages over many sites.", "clean_boundary": {"method": "r²SCAN", "crystal": "bcc", "sigma": 3, "disorientation_deg": 60.0, "energy_J_m2": 2.026, "excess_volume_A": 0.26, "work_of_separation_J_m2": 4.41, "roomiest_hole_radius_A": 2.1, "roomiest_hole_radius_in_the_bulk_A": 1.76, "repeat_in_coincidence_cells": 1, "found_by": "A search of 2,861 trials on interatomic potentials, ranked by the learned PET-MAD, varied the grains' slide, the boundary's number of atoms and its repeat, at the crystal's composition. r²SCAN relaxed the lowest candidates, and this is the lowest of those that ended soundly, or the simplest that ties with it. Another form lies within 3% of its energy."}, "in_the_perfect_crystal": [{"form": "in place of Mo", "r²SCAN": {"site_without_the_guest": {"neighbours": "14 Mo at a mean 2.91 Å", "Voronoi_volume_A3": 15.6}, "guest_to_neighbours_A": {"Mo": [2.79, 2.79, 2.79, 2.79, 2.79, 2.79, 2.79, 2.79, 3.11, 3.11, 3.12, 3.12, 3.12, 3.12]}, "guest_Voronoi_volume_A3": 16.3, "largest_move_of_the_host_A": 0.06, "guest_Bader_charge_e": -0.61}}], "at_the_boundary": [{"form": "in place of Mo, on the plane (the roomiest site)", "r²SCAN": {"site_without_the_guest": {"neighbours": "14 Mo at a mean 3.00 Å", "Voronoi_volume_A3": 18.1}, "guest_to_neighbours_A": {"Mo": [2.84, 2.84, 2.87, 2.87, 2.89, 2.91, 2.97, 2.99, 3.11, 3.12, 3.19, 3.21, 3.26, 3.27]}, "guest_Voronoi_volume_A3": 18.7, "largest_move_of_the_host_A": 0.11, "guest_Bader_charge_e": -0.55, "segregation_energy_eV": -1.32}}, {"form": "in place of Mo, 1.2 Å from the plane (the tightest site)", "r²SCAN": {"site_without_the_guest": {"neighbours": "10 Mo at a mean 2.77 Å", "Voronoi_volume_A3": 15.4}, "guest_to_neighbours_A": {"Mo": [2.52, 2.59, 2.69, 2.7, 2.7, 2.86, 2.94, 2.94, 2.95, 2.97, 3.01]}, "guest_Voronoi_volume_A3": 15.9, "largest_move_of_the_host_A": 0.13, "guest_Bader_charge_e": -0.87, "segregation_energy_eV": -0.64}}, {"form": "in place of Mo, 1.9 Å from the plane", "r²SCAN": {"site_without_the_guest": {"neighbours": "13 Mo at a mean 2.93 Å", "Voronoi_volume_A3": 17.0}, "guest_off_that_site_A": 0.37, "guest_to_neighbours_A": {"Mo": [2.68, 2.7, 2.71, 2.88, 2.89, 2.92, 2.94, 3.0, 3.04, 3.13]}, "guest_Voronoi_volume_A3": 17.9, "largest_move_of_the_host_A": 0.14, "guest_Bader_charge_e": -0.48, "segregation_energy_eV": -0.61}}, {"form": "in place of Mo, 2.9 Å from the plane", "r²SCAN": {"site_without_the_guest": {"neighbours": "14 Mo at a mean 2.90 Å", "Voronoi_volume_A3": 15.7}, "guest_to_neighbours_A": {"Mo": [2.79, 2.82, 2.82, 2.82, 2.82, 2.82, 2.83, 2.87, 2.95, 2.96, 2.96, 3.12, 3.13, 3.13]}, "guest_Voronoi_volume_A3": 16.3, "largest_move_of_the_host_A": 0.12, "guest_Bader_charge_e": -0.6, "segregation_energy_eV": -0.13}}], "lowest_form": {"segregation_energy_eV": {"r²SCAN": -1.32, "PBEsol": -1.16, "RPBE": -1.21}, "agreement": "The methods agree on the sign. In r²SCAN, PBEsol and RPBE the boundary binds the guest. They span 0.16 eV, or 12% of the largest."}, "cohesion": {"method": "The cell is parted at the weakest cut that was found for the clean boundary (others may be as weak) by 13 Å of vacuum, with a dipole correction, and relaxed. The change in the work of separation is the guest's energy on the faces less that in its lowest form at the boundary (Rice and Wang's measure), so a positive one strengthens it and a negative one embrittles it. This is ideal brittle parting, with no plasticity, and it matters only as far as the guest gathers there. r²SCAN relaxed 3 of the potential's forms on the faces.", "lab_check": "This sort passed its lab check, of the sign of a guest's effect on cohesion in metals. Most of those measurements are loose, and the size of the change is unchecked.", "with_the_guest_in_its_lowest_form_on_or_just_under_either_face": {"form": "added, 1.2 Å beyond the outermost plane of a face", "r²SCAN": {"guest_to_neighbours_A": {"Mo": [2.76, 2.89, 2.89, 2.89, 3.21, 3.21, 3.21]}, "largest_move_of_the_host_A": 0.09, "guest_Bader_charge_e": -0.4, "change_in_work_function_eV": 0.08, "segregation_energy_eV": -2.31}, "change_in_work_of_separation_eV_per_guest": {"r²SCAN": -0.99, "PBEsol": -1.0, "RPBE": -1.16}, "at_this_coverage": {"r²SCAN": {"J_m2": -0.23, "percent_of_the_clean_work": -5.2}}, "agreement": "The methods agree on the sign. In r²SCAN, PBEsol and RPBE it lowers the work of separation of the boundary. They span 0.17 eV, or 15% of the largest."}, "with_the_guest_left_where_that_cut_finds_it": {"form": "in place of Mo, 0.4 Å beyond the outermost plane of a face", "r²SCAN": {"site_without_the_guest": {"neighbours": "7 Mo at a mean 2.75 Å"}, "guest_off_that_site_A": 0.36, "guest_to_neighbours_A": {"Mo": [2.77, 2.88, 2.88, 2.88, 3.14, 3.14, 3.14]}, "largest_move_of_the_host_A": 0.12, "guest_Bader_charge_e": -0.35, "change_in_work_function_eV": 0.0, "segregation_energy_eV": -2.11}, "change_in_work_of_separation_eV_per_guest": {"r²SCAN": -0.79, "PBEsol": -0.84, "RPBE": -0.97}, "at_this_coverage": {"r²SCAN": {"J_m2": -0.18, "percent_of_the_clean_work": -4.2}}, "agreement": "The methods agree on the sign. In r²SCAN, PBEsol and RPBE it lowers the work of this parting, which isn't the easiest. They span 0.18 eV, or 19% of the largest."}}, "structure": {"about": "The lowest form at the boundary, relaxed in r²SCAN, in Å, from the guest outwards. The boundary is normal to z.", "cell": [[8.912, 0.0, 0.0], [4.456, 7.718, 0.0], [0.0, 0.0, 27.811]], "atoms": "Ag 0.00 0.00 0.00; Mo -0.05 -2.54 -1.26; Mo -2.24 1.21 1.26; Mo -0.05 0.10 -2.87; Mo 0.04 -0.11 2.87; Mo 2.31 1.21 1.24; Mo 2.23 1.41 -1.24; Mo -2.32 1.40 -1.22; Mo 0.04 -2.73 1.21; Mo 0.04 2.45 1.91; Mo 2.16 -1.19 -1.91; Mo -2.26 -1.19 -1.91; Mo -2.18 -1.38 1.91; Mo 2.26 -1.39 1.90; Mo -0.05 2.66 -1.90; Mo 2.21 3.86 0.01; Mo -2.22 3.86 0.00; Mo -4.46 -0.02 -0.01; Mo -0.05 -2.49 -3.80; Mo -2.20 1.18 3.80; Mo 2.28 1.18 3.80; Mo 2.19 1.39 -3.80; Mo -2.28 1.39 -3.79; Mo 0.04 -2.69 3.79; Mo -2.17 3.76 2.87; Mo 2.19 -3.75 -2.86; Mo 2.26 3.76 2.87; Mo -2.30 -3.75 -2.86; Mo 4.40 0.09 -2.86; Mo -4.41 -0.13 2.86; Mo 0.04 2.45 4.68; Mo -4.51 -2.47 -1.21; Mo 2.17 -1.18 -4.68; Mo -4.41 -2.69 1.21; Mo -2.28 -1.18 -4.68; Mo -2.18 -1.40 4.68; Mo 2.27 -1.40 4.68; Mo -0.05 2.67 -4.68; Mo 4.49 2.47 1.94; Mo 4.41 2.66 -1.93; Mo 0.05 -0.12 5.59; Mo -0.05 0.11 -5.59; Mo -4.51 -2.47 -3.78; Mo -4.41 -2.68 3.78; Mo 4.50 2.46 4.68; Mo -0.05 -2.46 -6.51; Mo -2.18 1.17 6.51; Mo 4.40 2.68 -4.68; Mo 2.28 1.17 6.50; Mo 2.18 1.40 -6.50; Mo -2.29 1.40 -6.50; Mo 0.05 -2.70 6.50; Mo -2.18 3.75 5.59; Mo 2.18 -3.75 -5.59; Mo 2.27 3.75 5.59; Mo -2.29 -3.75 -5.59; Mo 4.40 0.10 -5.59; Mo -4.41 -0.12 5.59; Mo 0.05 2.44 7.41; Mo 2.17 -1.17 -7.41; Mo -2.28 -1.17 -7.41; Mo -2.18 -1.41 7.41; Mo 2.27 -1.41 7.41; Mo -0.06 2.68 -7.41; Mo -4.51 -2.46 -6.50; Mo -4.41 -2.69 6.50; Mo 0.05 -0.13 8.33; Mo -0.06 0.12 -8.33; Mo 4.50 2.45 7.41; Mo 4.40 2.68 -7.41; Mo -2.18 3.73 8.33; Mo 2.17 -3.74 -8.33; Mo 2.28 3.73 8.33; Mo -2.29 -3.74 -8.33; Mo 4.40 0.11 -8.33; Mo -4.41 -0.13 8.33; Mo -0.06 -2.45 -9.23; Mo -2.18 1.16 9.23; Mo 2.28 1.16 9.23; Mo 2.17 1.41 -9.23; Mo -2.29 1.41 -9.23; Mo 0.05 -2.70 9.23; Mo 0.05 2.45 10.12; Mo 2.17 -1.17 -10.12; Mo -2.28 -1.17 -10.12; Mo -2.18 -1.41 10.12; Mo 2.28 -1.41 10.12; Mo -0.06 2.69 -10.12; Mo -4.51 -2.45 -9.23; Mo -4.41 -2.70 9.23; Mo -0.06 0.13 -11.05; Mo 0.05 -0.14 11.05; Mo 4.50 2.45 10.12; Mo 4.40 2.69 -10.12; Mo -2.18 3.72 11.05; Mo 2.17 -3.73 -11.05; Mo 2.28 3.72 11.05; Mo -2.29 -3.73 -11.05; Mo 4.40 0.12 -11.05; Mo -4.40 -0.14 11.05; Mo -0.06 -2.45 -11.99; Mo -2.18 1.16 11.99; Mo 2.28 1.16 11.99; Mo 2.17 1.41 -11.99; Mo -2.28 1.41 -11.99; Mo 0.05 -2.70 11.99; Mo 0.05 2.44 12.69; Mo 2.17 -1.16 -12.69; Mo -2.29 -1.16 -12.69; Mo -2.18 -1.42 12.69; Mo 2.28 -1.42 12.69; Mo -0.06 2.70 -12.69; Mo -4.51 -2.45 -11.99; Mo -4.41 -2.70 11.99; Mo 4.51 2.44 12.69; Mo 4.40 2.70 -12.69; Mo 0.00 0.00 -13.90; Mo 2.23 3.86 -13.90; Mo 4.45 0.00 -13.90; Mo 6.68 3.86 -13.90"}, "run_times": ["relaxations with the learned potential PET-MAD, which propose the guest's sites, 3 runs (120 to 128 atoms): 97 to 141 s each on 16 vCPUs (AMD EPYC).", "r²SCAN relaxation, 12 runs (120 to 129 atoms): 177 to 640 s each on 8 vCPUs (AMD EPYC).", "r²SCAN single point, with a search for lower electronic states, in the DFT code (128 atoms): 340 s on 16 vCPUs (AMD EPYC).", "r²SCAN single point, with a search for lower electronic states, in the DFT code, 11 runs (120 to 128 atoms): 37 to 70 s each on one H200.", "PBEsol stresses of the perfect crystal, for its lattice, in the DFT code (1 atoms): 5 s on 16 vCPUs (AMD EPYC).", "PBEsol single point, with a search for lower electronic states, in the DFT code (128 atoms): 274 s on 16 vCPUs (AMD EPYC).", "PBEsol single point, with a search for lower electronic states, in the DFT code, 5 runs (120 to 128 atoms): 21 to 31 s each on one H200.", "RPBE stresses of the perfect crystal, for its lattice, in the DFT code (1 atoms): 4 s on 16 vCPUs (AMD EPYC).", "RPBE single point, with a search for lower electronic states, in the DFT code (128 atoms): 205 s on 16 vCPUs (AMD EPYC).", "RPBE single point, with a search for lower electronic states, in the DFT code, 2 runs (120 to 128 atoms): 17 to 26 s each on one H100.", "RPBE single point, with a search for lower electronic states, in the DFT code, 4 runs (120 to 121 atoms): 21 to 30 s each on one H200.", "r²SCAN relaxation, in which at least one calculation stopped for want of memory, 5 runs: 527 to 1,279 s each on 8 vCPUs (AMD EPYC).", "r²SCAN relaxation, 4 runs (120 to 121 atoms): 19 to 21 s each on one H200.", "r²SCAN relaxation (120 atoms): 18 s on one H100.", "PBEsol single point, with a search for lower electronic states, in the DFT code (120 atoms): 25 s on one H100."]}